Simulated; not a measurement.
{"property": "nucleation of a metal on a surface: a small cluster, flat against heaped", "metal": "In", "atoms": 2, "substrate": "bare WC(0001), ending in W", "series": ["In clusters on bare WC(0001), ending in W, by the number of atoms", "Clusters of 2 atoms on bare WC(0001), ending in W, by the metal", "Clusters of 2 In atoms, by the substrate"], "slab": "The slab was cut from the bulk crystal, with 7 atomic layers, and W outermost on both sides. The lowest 3 are held at the bulk's places. Its cell has 84 atoms.", "method": "Plane-wave PAW DFT, with a dipole correction, a 3×3 k-mesh and 0.15 eV of Gaussian smearing, from which the energies are extrapolated to none. r²SCAN+rVV10 (cutoff 450 eV) chose the structures. RPBE (420 eV) and PBEsol (420 eV) relaxed those again wherever they give a value, with no wider search. All are on r²SCAN+rVV10's lattice. In the DFT code each final energy had a search for lower electronic states with collinear spins, which doesn't try every magnetic order. There is no spin–orbit, zero-point or thermal term, and no vibrations were calculated. The free atom is in each method's lowest state, which needn't be the real atom's.", "search": "The learned potentials PET-MAD-S v1.6.0 and PET-OMat-S v1.0.0 (with D3) and a third one relaxed 350 random, grown and altered starts, and any that split or came within 4.3 Å of its periodic image was dropped. r²SCAN+rVV10 at 450 eV on a 2×2 k-mesh shifted off Γ began to relax 14 of their low structures, and went on with 6, of which 3 had the full settings. A potential also chose some of the relaxations' steps, but every structure here ends on DFT's own forces (at most 0.06 eV/Å, or 0.08 in the other relaxed methods).", "definitions": "A cluster is heaped if an atom sits on top of others, or stands over 1.2 Å above one and clearly further from the slab, so an upright one counts. Any other is called flat, and can be tilted, puckered or even three-dimensional. Either may be a saddle. One under which a bond of the slab has parted counts apart, as reacted. Reactions, alloying and defects weren't searched for. But for their difference, the energies are of the lower of flat and heaped, and a positive binding is a gain.", "known_errors": "This method missed our own marks against measurements. In r²SCAN+rVV10, dimers' binding on metals had a median error of 47% (0.09 eV; always guessing the measured median gives 34%), too strong in 6 of 14, with the right sign in 10 of 11 changes over 0.1 eV. Lone atoms' binding, nearly all on metals, had a median error of 26% (0.53 eV; always guessing the measured median gives 15%), too strong in 21 of 26, with the right sign in 48 of 62 changes over 0.1 eV. Whether the flat cluster of six is the lower gave the observed wetting in 50 of 59 pairs, and wrongly said 'wets' in 9 and 'does not wet' in 0, while guessing that metals alone are wetted gets 50. No nitride, silica or passivated face was among these. A search of twice the effort from another seed, on 25 random pairs of this sort, ended over 0.1 eV lower for 8 of 129 structures and as much higher for 1 (by at most 1.2 eV, or 11% of that one's binding against free atoms). It found 6 forms that the first hadn't, and missed 3. With a denser mesh (and a metal one layer thicker) or a wider sheet, the binding per atom of 12 clusters of four against free atoms moved by at most 0.09 eV (2%). Heaped less flat moved by at most 0.11 eV (10% of its mean size), but for one case whose new search missed the lowest heap, by 2.0 eV.", "energies_eV": {"heaped less flat, for the whole cluster (positive if flat is lower)": {"r²SCAN+rVV10": 1.67, "RPBE": 1.18, "PBEsol": 1.59}, "binding per atom, against lone adatoms": {"r²SCAN+rVV10": 0.19, "RPBE": 0.11, "PBEsol": 0.24}, "binding of the last atom, against a lone adatom": {"r²SCAN+rVV10": 0.37, "RPBE": 0.22, "PBEsol": 0.48}, "binding per atom, against free atoms": {"r²SCAN+rVV10": 3.2, "RPBE": 2.41, "PBEsol": 3.19}}, "agreement_on_the_sign": {"heaped less flat, for the whole cluster (positive if flat is lower)": "all 3 methods agree", "binding per atom, against lone adatoms": "all 3 methods agree"}, "structures_in_r²SCAN+rVV10": {"surface_cell_ang": [[10.07, 0.0], [-5.04, 8.72]], "flat": {"shape": "a line", "raised_atoms": 0, "distances_between_neighbours_ang": [3.03], "each_atom's_nearest_in_the_slab_ang": ["W 2.84, W 2.91", "W 2.84, W 2.91"], "heights_over_the_clean_slab's_highest_atom_but_H_ang": [2.47, 2.47], "largest_move_of_a_slab_atom_but_H_ang": 0.04, "bader_charge_e": 0.18, "atoms'_Hirshfeld_moments_muB": [0.2, 0.2], "moment_of_the_cell_muB": 0.9, "work_function_eV": 4.69, "binding_within_the_cluster_lifted_off_and_frozen_eV": 1.42, "binding_of_that_frozen_cluster_to_the_slab_eV": 4.99, "distance_to_its_periodic_image_ang": 7.6, "atoms_from_its_middle_ang": ["In 1.31 0.76 0.00", "In -1.31 -0.76 0.00"], "nearest_slab_atoms_ang": ["W 2.50 1.56 -2.46", "W -2.60 -1.39 -2.46", "W -0.05 0.08 -2.48"]}, "heaped": {"shape": "a line", "raised_atoms": 1, "distances_between_neighbours_ang": [2.91], "each_atom's_nearest_in_the_slab_ang": ["W 5.46", "W 2.88, W 2.89, W 2.89"], "heights_over_the_clean_slab's_highest_atom_but_H_ang": [5.22, 2.32], "largest_move_of_a_slab_atom_but_H_ang": 0.05, "bader_charge_e": 0.17, "atoms'_Hirshfeld_moments_muB": [0.0, 0.0], "moment_of_the_cell_muB": 0.0, "work_function_eV": 3.64, "binding_within_the_cluster_lifted_off_and_frozen_eV": 1.4, "binding_of_that_frozen_cluster_to_the_slab_eV": 3.34, "distance_to_its_periodic_image_ang": 10.1, "atoms_from_its_middle_ang": ["In -0.06 -0.09 1.45", "In 0.06 0.09 -1.45"], "nearest_slab_atoms_ang": ["W 0.92 1.58 -3.76", "W -1.67 0.08 -3.76", "W 0.92 -1.41 -3.76"]}}, "lone_adatom": {"binding_against_the_free_atom_eV": {"r²SCAN+rVV10": 3.02, "RPBE": 2.3, "PBEsol": 2.95}, "in_r²SCAN+rVV10": {"each_atom's_nearest_in_the_slab_ang": ["W 3.05, W 3.06, W 3.06"], "heights_over_the_clean_slab's_highest_atom_but_H_ang": [2.56], "largest_move_of_a_slab_atom_but_H_ang": 0.01, "bader_charge_e": 0.25, "atoms'_Hirshfeld_moments_muB": [0.0], "moment_of_the_cell_muB": 0.0, "work_function_eV": 4.74}}, "free_atom's_unpaired_electrons": {"r²SCAN+rVV10": 1.0, "RPBE": 1.0, "PBEsol": 1.0}, "clean_slab_in_r²SCAN+rVV10": {"work_function_eV": 5.18}, "run_times": ["relaxations with a learned potential, and not DFT, 6 runs (85 to 86 atoms): 1 to 9 s each on one shared H100.", "search for a cluster's structures on the learned potential PET-MAD-S v1.6.0, 2 runs (85 to 86 atoms): 94 to 626 s each on 8 vCPUs (AMD EPYC).", "search for a cluster's structures on the learned potential PET-OMat-S v1.0.0, 2 runs (85 to 86 atoms): 65 to 268 s each on 8 vCPUs (AMD EPYC).", "r²SCAN+rVV10 points of a first look at a cluster, in the DFT code, 7 runs (85 to 86 atoms): 9 to 15 s each on one H100.", "r²SCAN+rVV10 points of a first look at a cluster (first steps chosen on PET-MAD-S v1.6.0, corrected to them), in the DFT code, 4 runs (85 to 86 atoms): 18 to 23 s each on one H100.", "r²SCAN+rVV10 points of a first look at a cluster (first steps chosen on PET-OMat-S v1.0.0, corrected to them), in the DFT code, 10 runs (85 to 86 atoms): 15 to 22 s each on one H100.", "r²SCAN+rVV10 points that relax a cluster (first steps chosen on PET-MAD-S v1.6.0, corrected to them), in the DFT code (86 atoms): 19 s on one H100.", "r²SCAN+rVV10 points that relax a cluster (first steps chosen on PET-OMat-S v1.0.0, corrected to them), in the DFT code, 2 runs (85 to 86 atoms): 18 to 31 s each on one H100.", "r²SCAN+rVV10 points that relax a cluster, with the search for lower states (first steps chosen on PET-MAD-S v1.6.0, corrected to them), in the DFT code (86 atoms): 76 s on one H100.", "r²SCAN+rVV10 points that relax a cluster, with the search for lower states (first steps chosen on PET-OMat-S v1.0.0, corrected to them), in the DFT code, 3 runs (85 to 86 atoms): 35 to 114 s each on one H100.", "r²SCAN+rVV10 points that relax a cluster, with the search for lower states, in the DFT code (86 atoms): 30 s on one H100.", "RPBE points that relax a cluster, with the search for lower states (first steps chosen on PET-MAD-S v1.6.0, corrected to them), in the DFT code (86 atoms): 58 s on one H100.", "PBEsol points that relax a cluster, with the search for lower states (first steps chosen on PET-MAD-S v1.6.0, corrected to them), in the DFT code (86 atoms): 41 s on one H100.", "r²SCAN+rVV10 single points of a cluster lifted off its slab, with the search for lower states, in the DFT code, 2 runs (2 atoms): 12 to 14 s each on one H100.", "RPBE points that relax a cluster, with the search for lower states, in the DFT code (86 atoms): 20 s on one H100.", "PBEsol points that relax a cluster, with the search for lower states, in the DFT code (86 atoms): 29 s on one H100.", "r²SCAN+rVV10 relaxation of a clean slab (84 atoms): 321 s on 16 vCPUs (AMD EPYC).", "test of whether clusters break a slab's bonds, on the learned potential PET-MAD-S v1.6.0 (88 atoms): 131 s on 4 vCPUs (AMD EPYC).", "test of whether clusters break a slab's bonds, on the learned potential PET-OMat-S v1.0.0 (88 atoms): 88 s on 4 vCPUs (AMD EPYC).", "drawing of a cluster's random starts, 8 runs (85 to 88 atoms): 2 to 4 s each on 4 vCPUs (AMD EPYC, Intel Xeon).", "RPBE relaxation of a clean slab, 2 runs (84 atoms): 19 to 276 s each on 16 vCPUs (AMD EPYC).", "RPBE points that relax a cluster, with the search for lower states (first steps chosen on PET-OMat-S v1.0.0, corrected to them), in the DFT code (85 atoms): 26 s on one H100.", "PBEsol relaxation of a clean slab, 2 runs (84 atoms): 14 to 209 s each on 16 vCPUs (AMD EPYC).", "PBEsol points that relax a cluster, with the search for lower states (first steps chosen on PET-OMat-S v1.0.0, corrected to them), in the DFT code (85 atoms): 48 s on one H100.", "r²SCAN+rVV10 single point of a clean slab, with the search for lower states, in the DFT code (84 atoms): 375 s on 16 vCPUs (AMD EPYC).", "r²SCAN+rVV10 states of a free atom in the DFT code (1 atoms): 169 s on 8 vCPUs (AMD EPYC).", "RPBE single point of a clean slab, with the search for lower states, in the DFT code (84 atoms): 190 s on 16 vCPUs (AMD EPYC).", "RPBE states of a free atom in the DFT code (1 atoms): 86 s on 8 vCPUs (AMD EPYC).", "PBEsol single point of a clean slab, with the search for lower states, in the DFT code (84 atoms): 194 s on 16 vCPUs (AMD EPYC).", "PBEsol states of a free atom in the DFT code (1 atoms): 49 s on 8 vCPUs (AMD EPYC)."]}